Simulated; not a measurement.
{"property": "how strain changes a point defect's energies", "host": "polar orthorhombic HfO2", "formula": "HfO2", "defect": "La on a site of Hf paired with Mg on a site of Hf", "symbol": "La_Hf–Mg_Hf", "method": "Plane-wave PAW DFT, in a supercell of 144 sites with one k-point away from Γ, Gaussian smearing of 0.01 eV and no symmetry, at 0 K and without vibrations, dispersion or spin–orbit coupling. Each charge starts from its own lowest site, structure and spin, which a search of many sites, rebonded shapes and random moves had found in r²SCAN and HSE06, without strain and with an older build. HSE06 relaxed the atoms to 0.005 eV/Å without strain, and to 0.01 at each strain of the series. DD-r²SCAN and r²SCAN each moved the atoms again, without strain. Each method has its own lattice and elastic constants, and its cutoff's middle is 510 eV in HSE06, 570 eV in DD-r²SCAN and 570 eV in r²SCAN. DD-r²SCAN is a dielectric-dependent global hybrid on r²SCAN, whose 21.2% of exact exchange is the inverse of r²SCAN's optical permittivity. Each relaxed cell was searched for lower electronic states, with an open shell's net spin held. A strained one starts from the unstrained structure and magnetic order, so another form may come lower under strain. Dipoles come from the stress less the perfect supercell's, averaged over the defect's own symmetry. Charged formation energies have Kumagai and Oba's correction, with r²SCAN's static permittivity and its slope in the strain. Their dipoles take the band edge's own slope, in place of the program's estimated offset.", "known_error": "Against measurements, and as a share of their mean size, HSE06 missed the volumes of 12 dopants in Si, Ge, GaAs and diamond by 20% on average, the pressure shifts of 16 levels in Si, Ge, GaAs and InP by 19%, and the traceless dipoles of 6 defects in Si and diamond by 26%, with every clear sign right. Most of those levels' shifts are largely the band's own. No other host was checked, and so no oxide or nitride.", "definitions": "Strain and stress are positive in tension. The conventional cell's a lies along x and its b in the plane of x and y, and tensors are listed as xx, yy, zz, yz, xz and xy. The elastic dipole is minus the formation energy's slope in the strain, with the atoms' chemical potentials fixed. The relaxation volume is that energy's slope in the pressure, where 1 Å³ is 6.24 meV/GPa. It's the crystal's change of volume at a fixed number of sites. An atom's listed neighbours are only its nearest, and may leave out bonds that are over about a tenth longer. A charged defect's values depend on where its electrons go, and have the Fermi level tied to the valence band's top unless they name the conduction band. Where a strain splits either edge, dipoles and slopes take its mean, while the series takes the highest valence state and the lowest conduction one. Under biaxial strain the crystal is a film on the named plane with a free face, and under uniaxial stress a bar along the named direction with free sides, both by linear elasticity. The values hold only for the printed form and its copies under the host's symmetry. Any form on an unlike site or along an unlike bond wasn't strained, though it can lie close in energy and have slopes of the other sign.", "notes": ["At the charge -3: In the search this pair lay above its separated parts at every Fermi level, so it isn't bound, and would last only while they can't move.", "By the search it can also take the charge +1 and +2, at which it wasn't strained.", "All the methods share a supercell and k-point that needn't have the host's symmetry. Where an unpaired electron has nearly equal orbitals to choose from, that can pick one or turn the dipole."], "host_crystal": {"space_group": "Pca2_1", "a_b_c_Å": {"HSE06": [5.245, 5.034, 5.061], "DD-r²SCAN": [5.226, 5.017, 5.043], "r²SCAN": [5.246, 5.03, 5.059]}, "volume_per_atom_Å3": {"HSE06": 11.14, "DD-r²SCAN": 11.02, "r²SCAN": 11.12}, "bulk_modulus_GPa": {"HSE06": 222, "DD-r²SCAN": 235, "r²SCAN": 223}, "elastic_constants_in_HSE06_GPa": {"C11": 384, "C12": 146, "C13": 108, "C22": 425, "C23": 134, "C33": 416, "C44": 100, "C55": 93, "C66": 137}, "band_gap_eV": {"HSE06": 6.09, "DD-r²SCAN": 6.9, "r²SCAN": 4.94}, "gap_under_pressure_meV_per_GPa": {"HSE06": 8.8, "DD-r²SCAN": 11.3, "r²SCAN": 11.1}, "dipole_to_add_per_unit_charge_for_the_conduction_band_in_HSE06_eV": [-0.1, 2.9, 3.4, 0.0, 0.0, 0.0]}, "states": [{"charge": 0, "net_spin_μB": 1, "structure_in_HSE06": {"point_group_within_0.04_Å": "1", "in_words": "One La has 6 O at 2.19 to 2.45 Å and 2 O at 2.97 to 2.99 Å, and lies on a site of Hf, which in the perfect crystal has 7 neighbours at a mean 2.15 Å. One Mg has 6 O at 1.99 to 2.27 Å, and lies 0.35 Å from a site of Hf, which in the perfect crystal has 7 neighbours at a mean 2.15 Å. The host's other largest moves are O by 0.89 Å, O by 0.40 Å and O by 0.34 Å. The largest moments, in μB, are 0.74 on O.", "nearest_atoms_Å": ["La -1.31 -1.46 0.01", "Mg 1.31 1.46 -0.01", "O -0.08 2.13 1.25", "O 1.32 -0.34 -0.88", "O 2.58 2.48 1.26", "O 2.47 2.50 -1.35", "O -0.27 2.16 -1.35", "O -2.17 0.36 -0.84", "O 2.76 -0.09 -0.84", "O -2.74 -2.67 1.31", "O -0.52 -0.47 2.01", "O -0.07 -2.96 -1.36", "O -2.95 -2.67 -1.36", "O 0.00 -3.05 1.32", "O 1.97 0.00 1.84", "O -3.24 0.04 1.69"]}, "Bader_charges_and_volumes_in_HSE06": "La +2.19 e and 16.8 Å³; Mg +1.77 e and 4.7 Å³; the perfect host's Hf +2.78 e and 9.7 Å³; the perfect host's O -1.39 e and 11.9 Å³", "elastic_dipole_eV": {"HSE06": [5.6, 24.7, 25.9, -3.6, 1.4, -3.4], "DD-r²SCAN": [6.3, 25.0, 26.3, -3.6, 1.4, -3.7], "r²SCAN": [5.0, 24.7, 25.7, -3.1, 1.4, -4.6]}, "relaxation_volume_Å3": {"HSE06": 13.0, "DD-r²SCAN": 12.9, "r²SCAN": 12.9}, "slopes_of_the_formation_energy": {"meV_per_%_of_biaxial_strain": {"(0 0 1)": {"HSE06": -152, "DD-r²SCAN": -154, "r²SCAN": -143}}, "meV_per_%_of_strain_under_uniaxial_stress": {"[1 0 0]": {"HSE06": 59, "DD-r²SCAN": 60, "r²SCAN": 69}}}}, {"charge": -1, "net_spin_μB": 0, "structure_in_HSE06": {"point_group_within_0.1_Å": "1", "in_words": "One Mg has 4 O at 1.94 to 2.06 Å and 1 O at 2.32 Å, and lies 0.48 Å from a site of Hf, which in the perfect crystal has 7 neighbours at a mean 2.15 Å. One La has 6 O at 2.29 to 2.52 Å and 2 O at 2.68 to 2.80 Å, and lies 0.35 Å from a site of Hf, which in the perfect crystal has 7 neighbours at a mean 2.15 Å. One O lies between the sites, with 1 O at 1.45 Å, 1 Mg at 2.03 Å and 1 Hf at 2.14 Å. A site of O, which in the perfect crystal has 3 neighbours at a mean 2.10 Å, is empty, with 1 La at 1.72 Å, 1 Hf at 2.35 Å and 1 Mg at 2.47 Å from its middle.", "nearest_atoms_Å": ["La 1.12 -1.50 0.33", "O 0.07 0.82 -0.51", "Mg -1.66 0.74 0.56", "O -0.09 2.21 -0.92", "O -2.76 1.93 1.62", "O -2.13 -0.89 -0.42", "O -0.64 -0.19 2.08", "Hf 1.05 0.99 -2.41", "O -0.17 -2.87 1.64", "O -2.90 1.95 -0.98", "O 3.14 -0.67 -0.48", "O 1.95 -0.68 2.36", "O -0.34 -2.86 -1.04", "O 2.44 -3.19 -1.00", "O 2.56 -3.12 1.62"]}, "Bader_charges_and_volumes_in_HSE06": "Mg +1.76 e and 4.7 Å³; La +2.20 e and 17.0 Å³; O -0.78 e and 11.1 Å³", "elastic_dipole_eV": {"HSE06": [12.9, 16.1, 21.0, 0.9, 1.9, 4.8], "DD-r²SCAN": [13.5, 16.3, 21.2, 1.1, 1.7, 4.9], "r²SCAN": [13.0, 15.6, 20.7, 1.1, 1.6, 4.6]}, "relaxation_volume_Å3": {"HSE06": 12.0, "DD-r²SCAN": 11.6, "r²SCAN": 11.8}, "relaxation_volume_with_the_Fermi_level_at_the_conduction_band_Å3": {"HSE06": 10.6, "DD-r²SCAN": 9.8, "r²SCAN": 10.1}, "slopes_of_the_formation_energy": {"meV_per_%_of_biaxial_strain": {"(0 0 1)": {"HSE06": -168, "DD-r²SCAN": -171, "r²SCAN": -162}}, "meV_per_%_of_strain_under_uniaxial_stress": {"[1 0 0]": {"HSE06": -47, "DD-r²SCAN": -48, "r²SCAN": -47}}}}, {"charge": -3, "net_spin_μB": 0, "structure_in_HSE06": {"point_group_within_0.1_Å": "1", "in_words": "One Mg has 6 O at 2.02 to 2.40 Å, and lies 0.17 Å from a site of Hf, which in the perfect crystal has 7 neighbours at a mean 2.15 Å. One La has 7 O at 2.20 to 2.51 Å and 1 O at 2.97 Å, and lies 0.22 Å from a site of Hf, which in the perfect crystal has 7 neighbours at a mean 2.15 Å. The host's other largest moves are O by 0.39 Å and O by 0.36 Å.", "nearest_atoms_Å": ["La 1.27 -1.23 -0.06", "Mg -1.27 1.22 0.06", "O 0.38 0.59 -0.92", "O -2.10 -0.45 -0.80", "O -2.63 2.27 1.19", "O -0.57 0.21 1.78", "O 0.01 2.70 1.19", "O -0.09 -2.51 1.29", "O 3.31 -0.33 -0.86", "O 2.04 -0.33 2.01", "O -2.81 2.36 -1.39", "O -0.28 -2.52 -1.42", "O 2.57 -2.85 -1.40", "O 2.70 -2.81 1.27", "O 0.01 2.98 -1.49"]}, "Bader_charges_and_volumes_in_HSE06": "Mg +1.77 e and 4.9 Å³; La +2.17 e and 16.1 Å³", "elastic_dipole_eV": {"HSE06": [14.0, 29.3, 26.0, -3.6, 2.2, 2.2], "DD-r²SCAN": [15.4, 30.7, 26.9, -3.6, 2.2, 2.5], "r²SCAN": [14.4, 29.1, 26.0, -3.4, 2.0, 2.3]}, "relaxation_volume_Å3": {"HSE06": 16.3, "DD-r²SCAN": 16.3, "r²SCAN": 16.4}, "relaxation_volume_with_the_Fermi_level_at_the_conduction_band_Å3": {"HSE06": 12.1, "DD-r²SCAN": 10.9, "r²SCAN": 11.0}, "slopes_of_the_formation_energy": {"meV_per_%_of_biaxial_strain": {"(0 0 1)": {"HSE06": -282, "DD-r²SCAN": -300, "r²SCAN": -279}}, "meV_per_%_of_strain_under_uniaxial_stress": {"[1 0 0]": {"HSE06": -12, "DD-r²SCAN": -13, "r²SCAN": -11}}}}], "levels": [{"transition": "(0/-1)", "notes": ["These charges' lowest forms are different centres, on unlike sites, along unlike axes or with their parts exchanged. So this level and its shifts hold only if the defect can move from one to the other."], "above_the_valence_band_eV": {"HSE06": 0.97, "DD-r²SCAN": 1.37, "r²SCAN": 0.23}, "growth_of_its_distance_from_the_valence_band_meV_per_GPa": {"HSE06": -6, "DD-r²SCAN": -8, "r²SCAN": -7}, "growth_of_its_distance_from_the_conduction_band_meV_per_GPa": {"HSE06": 15, "DD-r²SCAN": 19, "r²SCAN": 18}}, {"transition": "(-1/-3)", "above_the_valence_band_eV": {"HSE06": 1.76, "DD-r²SCAN": 2.12, "r²SCAN": 0.93}, "growth_of_its_distance_from_the_valence_band_meV_per_GPa": {"HSE06": 13, "DD-r²SCAN": 15, "r²SCAN": 14}, "growth_of_its_distance_from_the_conduction_band_meV_per_GPa": {"HSE06": -5, "DD-r²SCAN": -3, "r²SCAN": -3}}], "agreement_of_the_methods": "Each of the defect's volumes and slopes has 3 methods. Of the 15 that aren't close to zero, they agree on every sign, and their range is a median 8% of the largest size. They agree on the order of the charges' volumes.", "series_in_HSE06": {"hydrostatic_pressure": {"volume_change_%": [-1.5, 0.0, 1.5], "pressure_GPa": [3.48, 0.0, -3.15], "band_gap_eV": [6.121, 6.085, 6.062], "charge_0": {"change_in_formation_energy_meV": [269, 0, -270], "mean_distance_from_La_to_its_6_nearest_O_Å": [2.34, 2.35, 2.361], "mean_distance_from_Mg_to_its_5_nearest_O_Å": [2.048, 2.06, 2.073]}, "charge_-1": {"change_in_formation_energy_meV": [249, 0, -249], "mean_distance_from_Mg_to_its_4_nearest_O_Å": [1.991, 1.999, 2.006], "mean_distance_from_La_to_its_6_nearest_O_Å": [2.398, 2.404, 2.41]}, "charge_-3": {"change_in_formation_energy_meV": [346, 0, -333], "mean_distance_from_Mg_to_its_4_nearest_O_Å": [2.052, 2.062, 2.072], "mean_distance_from_La_to_its_5_nearest_O_Å": [2.328, 2.34, 2.353]}, "(0/-1)_between_different_centres_above_the_valence_band_eV": [0.95, 0.97, 0.991], "(-1/-3)_above_the_valence_band_eV": [1.81, 1.761, 1.719]}, "biaxial_strain_on_(0 0 1)": {"strain_%": [-2.0, -1.0, 0.0, 1.0, 2.0], "stress_GPa": [-10.51, -5.04, 0.0, 4.52, 8.34], "volume_change_per_unit_strain": 1.42, "band_gap_eV": [6.093, 6.098, 6.085, 6.081, 6.102], "rise_of_the_valence_top_beyond_its_mean_slope_meV": [17, -2, 0, -3, -18], "charge_0": {"change_in_formation_energy_meV": [262, 143, 0, -158, -317], "mean_distance_from_La_to_its_6_nearest_O_Å": [2.335, 2.342, 2.35, 2.359, 2.37], "mean_distance_from_Mg_to_its_5_nearest_O_Å": [2.036, 2.048, 2.06, 2.074, 2.092]}, "charge_-1": {"change_in_formation_energy_meV": [270, 159, 0, -173, -345], "mean_distance_from_Mg_to_its_4_nearest_O_Å": [1.983, 1.992, 1.999, 2.005, 2.008], "mean_distance_from_La_to_its_6_nearest_O_Å": [2.393, 2.398, 2.404, 2.41, 2.416]}, "charge_-3": {"change_in_formation_energy_meV": [471, 280, 0, -284, -543], "mean_distance_from_Mg_to_its_4_nearest_O_Å": [2.045, 2.055, 2.062, 2.068, 2.072], "mean_distance_from_La_to_its_5_nearest_O_Å": [2.317, 2.328, 2.34, 2.352, 2.366]}, "(0/-1)_between_different_centres_above_the_valence_band_eV": [0.979, 0.986, 0.97, 0.955, 0.942], "(-1/-3)_above_the_valence_band_eV": [1.861, 1.822, 1.761, 1.706, 1.662]}, "uniaxial_stress_along_[1 0 0]": {"strain_%": [-1.0, 0.0, 1.0], "stress_GPa": [-3.36, 0.0, 3.11], "volume_change_per_unit_strain": 0.54, "band_gap_eV": [6.071, 6.085, 6.102], "charge_0": {"change_in_formation_energy_meV": [-63, 0, 57], "mean_distance_from_La_to_its_6_nearest_O_Å": [2.348, 2.35, 2.352], "mean_distance_from_Mg_to_its_5_nearest_O_Å": [2.057, 2.06, 2.065]}, "charge_-1": {"change_in_formation_energy_meV": [44, 0, -49], "mean_distance_from_Mg_to_its_4_nearest_O_Å": [1.997, 1.999, 2.001], "mean_distance_from_La_to_its_6_nearest_O_Å": [2.404, 2.404, 2.404]}, "charge_-3": {"change_in_formation_energy_meV": [11, 0, -16], "mean_distance_from_Mg_to_its_4_nearest_O_Å": [2.061, 2.062, 2.064], "mean_distance_from_La_to_its_5_nearest_O_Å": [2.335, 2.34, 2.345]}, "(0/-1)_between_different_centres_above_the_valence_band_eV": [1.077, 0.97, 0.864], "(-1/-3)_above_the_valence_band_eV": [1.744, 1.761, 1.778]}}, "run_times": ["HSE06 relaxation and search for lower states of the perfect supercell, in the DFT code (144 atoms): 43 s on one H200.", "HSE06 relaxation and search for lower states, in the DFT code, 3 runs (144 atoms): 42 to 50 s each on one H100.", "HSE06 relaxations and searches for lower states under strain of the perfect supercell, in the DFT code, 3 runs (144 atoms): 71 to 142 s each on one H200.", "HSE06 relaxations and searches for lower states under strain, in the DFT code, 3 runs (144 atoms): 278 to 324 s each on one H100.", "DD-r²SCAN relaxation and search for lower states of the perfect supercell, in the DFT code (144 atoms): 57 s on one H100.", "DD-r²SCAN relaxation and search for lower states, in the DFT code, 3 runs (144 atoms): 55 to 69 s each on one H100.", "r²SCAN relaxation and search for lower states of the perfect supercell, in the DFT code (144 atoms): 171 s on 16 vCPUs (AMD EPYC).", "r²SCAN relaxation and search for lower states, in the DFT code, 3 runs (144 atoms): 227 to 301 s each on 16 vCPUs (Intel Xeon 6975P-C)."]}